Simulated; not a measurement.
{"formula": "ScRh3B4", "space_group": "P6_3/m", "property": "orbital make-up of the electronic states", "method": {"name": "r²SCAN, with Löwdin's projections of the states", "program": "our DFT code", "known_error": "In our tests on 61 crystals, our DFT code and VASP agreed within 0.05 eV on a centre and 1 point on a share nine times in ten, but another choice of orbitals often changes a share by 10 to 60% of itself, and typically moves a centre by 0.1 eV, or by 0.3 for an early metal's d and 0.7 for a metal's p."}, "notes": ["Our DFT code projects the states on free atoms' orbitals, made orthogonal by Löwdin's method, and our own script averages over energy, so counts and shares are approximate.", "A shell's centre is the mean energy of the middle 80% of its filled states, over all its element's atoms, and its marks are the means around their 10% and 90% points. Its count includes its share of the bonds, so a formally empty shell has one too.", "Energies are from the Fermi level, and states are counted down to −12 eV, or −17 for Sc 3d and B 2p. A shell may have gaps between its marks, so its centre is a mean and needn't be a level. Weight in a distant band can pull a mark far out, and the centre too.", "Densities of states are of both spins, and are converged to about 5%, except beside narrow peaks and in dips. Those at the Fermi level are averaged over about 0.1 eV, so beside a steep edge they take in its tail.", "The rest of the states lies in shells that aren't named, such as most elements' outer s, or in no orbital, as between the atoms. Most metals' empty p shells aren't projected on, so their neighbours' counts and shares take in part of that weight.", "The d shell of Sc is wide enough to take in part of the neighbours' states, so its weight in the filled states and at the Fermi level can be too high."], "structure": {"cell": {"a": 7.689, "c": 3.29}, "sites": [["Sc", "2c", "1/3", "2/3", 0.25], ["Rh", "6h", 0.3321, 0.0814, 0.25], ["B", "2b", 0, 0, 0], ["B", "6h", 0.455, 0.408, 0.25]], "relaxed_in": "r²SCAN", "starting_structure": "a guess, made by putting other elements into another crystal's structure, and relaxing or resizing it with learned potentials"}, "values": {"filled_shells": {"Sc 3d": {"electrons_per_atom": 1.8, "centre_eV": -3.33, "lower_mark_eV": -8.2, "upper_mark_eV": -0.7}, "Rh 4d": {"electrons_per_atom": 8.1, "centre_eV": -3.59, "lower_mark_eV": -6.6, "upper_mark_eV": -1.3}, "B 2p": {"electrons_per_atom": 2.5, "centre_eV": -4.85, "lower_mark_eV": -8.8, "upper_mark_eV": -1.5}}, "states_at_the_fermi_level_per_eV_per_atom": 0.12, "mean_states_per_eV_per_atom_in_ranges_from_the_fermi_level": {"−1.5 to 0 eV": 0.4, "−0.3 to 0 eV": 0.22, "0 to 0.3 eV": 0.1, "0 to 1.5 eV": 0.34}, "shares_at_the_fermi_level_percent": {"Rh 4d": 44, "B 2p": 27, "Sc 3d": 19, "the rest": 10}, "states_at_the_fermi_level_per_eV_per_atom_of_its_element": {"Sc 3d": 0.18, "Rh 4d": 0.14, "B 2p": 0.066}}, "ground_state": {"method": "r²SCAN", "program": "our DFT code", "energy_above_hull_meV_per_atom": 0, "magnetic_order": "none"}, "notes_on_the_results": {"notes": ["Within 1.5 eV of the Fermi level the density of states, per eV and atom and averaged over about 0.1 eV, is highest (0.89) at −1.40 eV. Within 1.5 eV of the Fermi level it is lowest (0.086) at +0.05 eV."]}, "run_times": {"this_property": ["Our DFT code, r²SCAN single point with density of states (16 atoms, 396 k-points, 2,000-point k-mesh for the density of states): 27 s on 16 vCPUs (AMD EPYC)."]}}